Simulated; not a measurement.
{"series": "Core-level shifts of the host's atoms around a guest on a site of Al next to F on a site of O in α-Al₂O₃", "what_changes": "the guest and the charge, and with them at times the shape or the kind of site", "about": "These values are gathered from the members' own records, and the series may have further members that aren't given here. A pair of members is compared in the methods that have both. The methods disagree on it if two put it in opposite orders, each by more than any stated margin, and it's otherwise too close to tell if one is within that margin. Signs are counted likewise. A percentage is null where the mean size is within the margin. Agreement between methods doesn't show that they're right.", "quantities": [{"quantity": "the O 1s shift of any O that is bonded to H, or else of the defect's own O, or else of the one whose bonds it changes most, or if our count of bonds finds none, of the one within 5.5 Å that has the largest initial-state shift, against its own site in the perfect crystal (or, if it's on none, the mean of the sites), in eV", "methods_and_checks": ["Each is a ΔSCF shift in VASP, with a whole core hole, on r²SCAN's structure in a cell of 190 sites, and is positive for a higher binding energy. A small v is a vacancy. This method missed its lab check: r²SCAN's shifts of hosts' atoms were a mean 56% off those measured for the same bonds at surfaces, at interfaces and in films, mostly too large at charged defects and too small at neutral ones, and its shifts of guests were 89% off. That of Si–H in silicon had the wrong sign, and no metal's line was checked."], "members": [{"member": "C_Al–F_O(+2)", "note": "The O is on or near a site of its own, 1.3 Å from the nearest part of the defect, and has 1 C at 1.31 Å and 1 Al at 2.03 Å.", "r²SCAN": 3.23, "HSE06": 3.24, "PBEsol": 3.08}, {"member": "C_Al–F_O(0)", "note": "The O is on or near a site of its own, 1.5 Å from the nearest part of the defect, and has 1 C at 1.52 Å and 3 Al at 1.95 to 2.10 Å. Another O's initial-state shift in r²SCAN is the other way, -1.11 eV against this one's +1.30.", "r²SCAN": 0.81, "HSE06": 0.84, "PBEsol": 0.83}, {"member": "Ca_Al–F_O(0)", "note": "The O is on or near a site of its own, 2.1 Å from the nearest part of the defect, and has 3 Al at 1.78 to 1.92 Å and 1 Ca at 2.06 Å. Another O's initial-state shift in r²SCAN is the other way, +0.42 eV against this one's -0.82.", "r²SCAN": -0.72, "HSE06": -0.7, "PBEsol": -0.67}], "agreement": {"margin": 0.1, "all methods": {"on_each_member's_sign": {"agree": 3, "disagree": 0}, "on_each_pair's_order": {"agree": 3, "disagree": 0}}, "HSE06 against r²SCAN": {"on_each_member's_sign": {"agree": 3, "disagree": 0}, "on_each_pair's_order": {"agree": 3, "disagree": 0}, "mean_difference": 0.02, "mean_absolute_difference_as_percent_of_the_mean_size": 1.3, "mean_absolute_difference_in_changes_between_members_as_percent_of_their_mean_size": 0.5}, "PBEsol against r²SCAN": {"on_each_member's_sign": {"agree": 3, "disagree": 0}, "on_each_pair's_order": {"agree": 3, "disagree": 0}, "mean_difference": -0.0267, "mean_absolute_difference_as_percent_of_the_mean_size": 4.6, "mean_absolute_difference_in_changes_between_members_as_percent_of_their_mean_size": 5.1}}}]}